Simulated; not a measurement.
{"formula": "Na5OsO4N", "space_group": "Cmcm", "property": "effective masses", "method": {"name": "r²SCAN without spin–orbit coupling or phonons, as the bare bands' conductivity masses, averaged over each edge's carriers at 300 K", "program": "The DFT code and BoltzTraP2 26.3.1"}, "notes": ["A carrier's mass is the harmonic mean over directions.", "The distance to the next band is the least at one k-point, among the states within 0.1 eV of the edge.", "Spin–orbit coupling on its heavy atoms can change the masses markedly.", "Values are capped at 50 mₑ. A heavier mass is only rough, and the interpolation's noise can make it far too light.", "Coordinates of k are in the reciprocal axes of the conventional cell.", "The remaining notes are on the crystal's structure and ground state.", "The gap in r²SCAN is typically 20 to 30% too narrow, by our tests."], "caution": "Some of these results are doubtful; see the notes after them.", "values": {"electron_mass_mₑ": 2.4, "electron_masses_by_direction_mₑ": {"along a": 1.7, "along b": 3.0, "along c": 3.1}, "electron_density_of_states_mass_mₑ": 2.4, "effective_density_of_conduction_states_at_300_K_per_cm3": 9.3e+19, "conduction_bottom_at": "Γ", "distance_to_the_next_conduction_band_eV": 0.04, "hole_mass_mₑ": 9.9, "hole_masses_by_direction_mₑ": {"along c": 3.8, "along a": 43, "along b": "over 50"}, "hole_density_of_states_mass_mₑ": 16, "effective_density_of_valence_states_at_300_K_per_cm3": 1.7e+21, "valence_top_at": "near k = (1, 0.27, 0)", "distance_to_the_next_valence_band_eV": 0.0}, "structure": {"cell": {"a": 9.698, "b": 5.797, "c": 10.642}, "sites": [["Na", "4a", 0, 0, 0], ["Na", "8e", 0.3073, 0, 0], ["Na", "8g", 0.1932, 0.1278, 0.25], ["Os", "4c", 0, 0.6895, 0.25], ["O", "16h", 0.1385, 0.1973, 0.6276], ["N", "4c", 0, 0.399, 0.25]], "relaxed_in": "r²SCAN", "starting_structure": "a guess, made by putting other elements into another crystal's structure, and relaxing or resizing it with learned potentials"}, "ground_state": {"method": "r²SCAN", "program": "dft", "energy_above_hull_meV_per_atom": 0, "magnetic_order": "none"}, "notes_on_the_results": {"notes": ["Holes, whose edge lies at a point near k = (1, 0.27, 0): 3.78 mₑ along c, 42.8 along a and 67 along b, with a harmonic mean of 9.91. Their density-of-states mass, with all bands and valleys, is 16.3 mₑ. At the edge's own wavevector, the next band lies 0.26 eV lower. Among the states within 0.1 eV of the edge, that vertical distance falls to zero.", "The gap of these bands, 1.22 eV, is well under HSE06's with spin–orbit coupling, 2.52, but HSE06 can overstate the gaps of such compounds, so either may be the nearer."], "on_the_method": {"known_error": "We have no test on bands as narrow as its holes', whose masses depend strongly on the functional, and whose real carriers often hop as small polarons."}}, "run_times": {"this_property": ["r²SCAN single point with band energies, 6 runs (22 atoms, 32 k-points): from 6 s (bands at 40 k-points) to 35 s (bands at 320 k-points) on 16 vCPUs (Intel Xeon), summing to 1.9 min.", "r²SCAN single point with band energies (22 atoms, 32 k-points, bands at 1 k-point): 23 s on 4 vCPUs (Intel Xeon).", "BoltzTraP2, band interpolation and Boltzmann transport (22 atoms, 5 bands, 595 irreducible k-points): 16 s on 4 vCPUs (AMD EPYC).", "Together these used 33 vCPU-minutes."]}}